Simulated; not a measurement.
{"title": "Diffusion of O through Hf, as an interstitial", "series": ["Light impurities in Hf, between the sites", "O in elemental metals, between the sites"], "method": "Plane-wave PAW DFT in VASP 6.6.1, in a neutral periodic cell of the ideal crystal, of fixed size, with no spin–orbit coupling. The supercells have no spin, though PBEsol tested the guest's main structures for a moment. The learned potentials PET-MAD-S 1.6 and PET-OMat-S 1.0 proposed structures and shaped the optimiser's steps, and give none of the values. r²SCAN relaxed them with quicker settings: a coarse 2×2×2 k-mesh, a smearing of 0.2 eV, a cutoff of 400 eV, and softer PAW datasets, some with fewer semicore shells. Those also gave the guest's force constants, by central differences with the host held still. Its final energies are single points at 500 eV, with the recommended or harder datasets, on a 5×5×4 mesh in the coarse mesh's density (Harris's energy), extrapolated from a smearing of 0.1 eV to none. For those each structure was given any symmetry that it had within 0.1 Å, and stretched to those datasets' lattice, which was relaxed at 800 eV. r²SCAN+rVV10, PBEsol and RPBE gave single points at those structures on the coarse mesh, stretched to each one's own lattice (for r²SCAN+rVV10 only to first order, by the pressure), and take r²SCAN's correction for the mesh and its force constants. Each relaxed its own gases and elements.", "search": "Between them the potentials found 4 forms and tried 32 paths. r²SCAN's runs on those that could matter numbered 4 for single points, 1 for relaxations and 1 for searches for saddles. Each new saddle that converged was followed down to its ends. Twenty random cases were searched again, harder and from another seed but with the same potentials. They gave no path that was over 0.02 eV (1%) lower. The guest may push out a host atom that stays near, but the crystal has no other defect. In a real film, grain boundaries are often much faster than the lattice.", "definitions": "A migration barrier is the highest saddle of the lowest path found on which the guest can travel without end in those directions, over its lowest form. Directions are on the conventional cell's three axes. The diffusivity is a lone interstitial's, from harmonic transition-state theory for each hop found, summed over the crystal's network of them. It counts only the guest's own vibrations, and leaves out the host's, tunnelling, recrossing, expansion, melting and changes of phase. The theory fails where a barrier is under a few kT, and an error of 0.1 eV is 0.75 decades at 400 °C. The activation energy and D₀ are those of the tangent to ln D against 1/kT. The permeability is the interstitials' steady flux times a film's thickness, with 1 bar of each named gas on one side and no guest on the other. It assumes a dilute solution, surfaces in equilibrium with the gases, and that no compound of the guest forms, so under a reactive gas it's only a coefficient, to be scaled down to the guest's real activity. A relaxation volume is the defect's swelling of the crystal at a fixed shape: the rise in the cell's pressure times its volume, over the bulk modulus for an even scaling of the perfect crystal. A free crystal's can differ much where the crystal is anisotropic or its atoms shift under pressure, and a small one even in sign. The strain energy is roughly what the even swelling would release, and hasn't been taken off.", "known_errors": "The main method was set against measurements of B, C, N or O in metals, few of which are the metals of chips: 17 activation energies were off by 11% on average (0.16 eV, at worst 0.59, and 8 too high), and their changes between hosts by 43%, with the right sign in 26 of the 27 large ones; 14 diffusivities were off by 1.3 decades on average (at worst 2.8, and 2 too high). That missed our marks for the diffusivities. Any other quantity here is unchecked. In tests, a still finer mesh moved barriers by up to 0.04 eV (3%) in eight cases, harder datasets at 600 eV by up to 0.01 eV (1%) in six, and a self-consistent density by as much in five. The fine mesh's own correction can be 0.2 eV (about 10%), so the path that the coarse one chose may not be quite the lowest. The cell's size wasn't tested. Relaxation volumes come from the coarse mesh, and were up to 12% off for five interstitials, and probably about 20% for copper's vacancy, though one doubtful test gave 50%. A hop that seemed to lie well under the highest had only one single point, which can miss its top.", "host": {"name": "Hf", "structure": "hexagonal close-packed", "space_group": "P6_3/mmc (194)", "r²SCAN lattice constants, Å": [3.193, 3.193, 5.037], "r²SCAN bulk modulus, under a uniform stretch with no relaxation, GPa": 114, "supercell": "96 sites, about 13 Å or more from their images"}, "values": {"migration barrier in all three dimensions, eV": {"static": {"r²SCAN": 2.23, "r²SCAN+rVV10": 2.31, "PBEsol": 2.19, "RPBE": 1.87}, "with zero-point energies": {"r²SCAN": 2.22, "r²SCAN+rVV10": 2.3, "PBEsol": 2.18, "RPBE": 1.87}}, "agreement": "r²SCAN, r²SCAN+rVV10, PBEsol and RPBE put the lowest static barrier from 1.87 to 2.31 eV, a spread of 20% of r²SCAN's value.", "diffusivity in the fastest direction": {"direction, in r²SCAN at 400 °C": "All lie within 0.2 decades.", "log₁₀ D, with D in m²/s": {"100 °C": {"r²SCAN": -36.3, "r²SCAN+rVV10": -37.4, "PBEsol": -35.8, "RPBE": -31.5}, "400 °C": {"r²SCAN": -22.9, "r²SCAN+rVV10": -23.5, "PBEsol": -22.6, "RPBE": -20.2}, "800 °C": {"r²SCAN": -16.6, "r²SCAN+rVV10": -17.0, "PBEsol": -16.5, "RPBE": -15.0}}, "activation energy at 400 °C, eV": {"r²SCAN": 2.23, "r²SCAN+rVV10": 2.31, "PBEsol": 2.19, "RPBE": 1.88}, "log₁₀ D₀ at 400 °C, with D₀ in m²/s": {"r²SCAN": -6.2, "r²SCAN+rVV10": -6.2, "PBEsol": -6.2, "RPBE": -6.2}}, "diffusivity in the slowest direction": {"direction, in r²SCAN at 400 °C": "All lie within 0.2 decades.", "log₁₀ D, with D in m²/s": {"100 °C": {"r²SCAN": -36.4, "r²SCAN+rVV10": -37.4, "PBEsol": -35.8, "RPBE": -31.5}, "400 °C": {"r²SCAN": -22.9, "r²SCAN+rVV10": -23.5, "PBEsol": -22.6, "RPBE": -20.2}, "800 °C": {"r²SCAN": -16.7, "r²SCAN+rVV10": -17.0, "PBEsol": -16.5, "RPBE": -15.0}}, "activation energy at 400 °C, eV": {"r²SCAN": 2.23, "r²SCAN+rVV10": 2.31, "PBEsol": 2.19, "RPBE": 1.88}, "log₁₀ D₀ at 400 °C, with D₀ in m²/s": {"r²SCAN": -6.2, "r²SCAN+rVV10": -6.2, "PBEsol": -6.2, "RPBE": -6.2}}, "log₁₀ of the permeability in the fastest direction, in atoms m⁻¹ s⁻¹": {"under O₂": {"100 °C": {"r²SCAN": 68.5, "r²SCAN+rVV10": 69.5, "PBEsol": 64.9, "RPBE": 59.6}, "400 °C": {"r²SCAN": 46.0, "r²SCAN+rVV10": 46.5, "PBEsol": 44.0, "RPBE": 41.0}, "800 °C": {"r²SCAN": 35.6, "r²SCAN+rVV10": 35.9, "PBEsol": 34.3, "RPBE": 32.5}}, "under H₂O and H₂": {"100 °C": {"r²SCAN": 40.2, "r²SCAN+rVV10": 41.2, "PBEsol": 34.6, "RPBE": 32.9}, "400 °C": {"r²SCAN": 31.4, "r²SCAN+rVV10": 32.0, "PBEsol": 28.3, "RPBE": 27.3}, "800 °C": {"r²SCAN": 27.5, "r²SCAN+rVV10": 27.9, "PBEsol": 25.5, "RPBE": 24.9}}}}, "the lowest form, in r²SCAN": {"form": "The guest lies 2.23 Å from the nearest site, which is one of Hf.", "guest's nearest atoms' distances, Å": {"Hf": [2.24, 2.24, 2.24, 2.24, 2.24, 2.24]}, "guest's Bader charge, e": -1.48, "guest's Bader volume, Å³": 9.8, "quanta of the guest's vibrations, meV": [51, 51, 51], "relaxation volume, Å³": 2.4, "strain energy of the fixed cell, eV": 0.0, "atoms around the guest (x y z from it, Å)": "Hf 0.00 1.84 -1.28; Hf -1.60 -0.92 -1.28; Hf 1.60 -0.92 -1.28; Hf -1.60 0.92 1.28; Hf 1.60 0.92 1.28; Hf 0.00 -1.84 1.28; Hf -3.20 1.85 -1.27; Hf 3.20 1.85 -1.27"}, "the highest saddle for travel in all three dimensions, in r²SCAN": {"on a hop in which": "the guest moves 2.09 Å", "form": "The guest lies 1.82 Å from the nearest site, which is one of Hf.", "guest's nearest atoms' distances, Å": {"Hf": [2.0, 2.0, 2.02]}, "guest's Bader charge, e": -1.39, "guest's Bader volume, Å³": 11.0, "quanta of the guest's vibrations across the path, meV": [66, 73], "relaxation volume, Å³": 10.7, "strain energy of the fixed cell, eV": 0.02, "atoms around the guest (x y z from it, Å)": "Hf -1.76 -0.22 0.92; Hf 1.76 -0.22 0.92; Hf 0.00 0.88 -1.82; Hf 0.00 2.57 0.88; Hf 0.00 -3.02 0.87; Hf -1.63 -2.10 -1.72; Hf 1.63 -2.10 -1.72; Hf 0.00 0.73 3.44"}, "path": {"about": "These hops can be repeated without end, with any steps between forms that differ by under 0.35 Å, which are taken to have no barrier and aren't listed. Energies here are r²SCAN's with the quicker settings, which can be 0.1 eV or more off, over form A, which is the lowest. A form with no energy wasn't fully relaxed in DFT, and its shape may be a learned potential's.", "forms": {"A": {"energy, eV": 0.0, "form": "The guest lies 2.23 Å from the nearest site, which is one of Hf.", "guest's nearest atoms' distances, Å": {"Hf": [2.24, 2.24, 2.24, 2.24, 2.24, 2.24]}}, "B": {"energy, eV": null, "form": "The guest lies 1.86 Å from the nearest site, which is one of Hf.", "guest's nearest atoms' distances, Å": {"Hf": [2.02, 2.03, 2.03, 2.19]}}}, "hops": [{"from": "A", "to": "B", "in which": "the guest moves 2.09 Å", "top, eV": 2.16}, {"from": "B", "to": "A", "in which": "the guest moves 2.09 Å", "top, eV": 2.16}]}, "run_times": ["a perfect crystal, relaxed in r²SCAN in VASP, 3 runs (2 atoms): 111 to 262 s each on 32 vCPUs (AMD EPYC).", "a perfect crystal, relaxed in PBEsol in VASP, 2 runs (2 atoms): 123 to 167 s each on 32 vCPUs (AMD EPYC).", "a perfect crystal, relaxed in RPBE in VASP, 2 runs (2 atoms): 101 to 115 s each on 32 vCPUs (AMD EPYC).", "a perfect crystal, relaxed in r²SCAN+rVV10 in VASP, 2 runs (2 atoms): 176 to 178 s each on 32 vCPUs (AMD EPYC).", "a reference gas, relaxed in r²SCAN in VASP, with its vibrations, 3 runs (2 to 3 atoms): 197 to 478 s each on 16 vCPUs (AMD EPYC).", "a reference gas, relaxed in PBEsol in VASP, with its vibrations, 3 runs (2 to 3 atoms): 195 to 297 s each on 16 vCPUs (AMD EPYC, Intel Xeon).", "a reference gas, relaxed in RPBE in VASP, with its vibrations, 3 runs (2 to 3 atoms): 90 to 297 s each on 16 vCPUs (AMD EPYC, Intel Xeon).", "a reference gas, relaxed in r²SCAN+rVV10 in VASP, with its vibrations, 3 runs (2 to 3 atoms): 550 to 1,077 s each on 16 vCPUs (AMD EPYC).", "single points in r²SCAN and r²SCAN+rVV10 in VASP, with Bader charges by critic2, and r²SCAN's levels on the fine mesh, 3 runs (96 to 97 atoms): 5,173 to 6,823 s each on 32 vCPUs (AMD EPYC, Intel Xeon).", "a PBEsol single point in VASP, on the coarse mesh, 3 runs (96 to 97 atoms): 936 to 1,921 s each on 16 vCPUs (AMD EPYC, Intel Xeon).", "a RPBE single point in VASP, on the coarse mesh, 3 runs (96 to 97 atoms): 1,498 to 1,668 s each on 16 vCPUs (AMD EPYC, Intel Xeon).", "a search for forms and paths with the learned potential PET-MAD-S 1.6, which only proposes structures (97 atoms): 244 s on 8 vCPUs (AMD EPYC).", "a search for forms and paths with the learned potential PET-OMat-S 1.0, which only proposes structures (97 atoms): 208 s on 8 vCPUs (AMD EPYC).", "the choice of the next runs, with any further paths from the learned potential PET-MAD-S 1.6, 3 runs: 1 to 2 s each on 4 vCPUs (AMD EPYC).", "a r²SCAN single point in VASP, to screen a proposed structure, 4 runs (97 atoms): 1,638 to 3,488 s each on 16 vCPUs (AMD EPYC, Intel Xeon).", "a r²SCAN relaxation in VASP, with the guest's force constants (97 atoms): 2,480 s on 32 vCPUs (AMD EPYC).", "a r²SCAN search for a saddle in VASP, with the guest's force constants and a descent to its ends (97 atoms): 17,034 s on 32 vCPUs (AMD EPYC).", "PBEsol single points in VASP, with and without spin, 2 runs (97 atoms): 1,625 to 2,226 s each on 16 vCPUs (AMD EPYC)."]}